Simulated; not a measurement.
{"series": "Adsorption of the hydrides of Si, P, S and Cl on bare AlN(10-10)", "what_changes": "the element", "about": "These values are gathered from the members' own records, and the series may have further members that aren't given here. A pair of members is compared in the methods that have both. The methods disagree on it if two put it in opposite orders, each by more than any stated margin, and it's otherwise too close to tell if one is within that margin. Signs are counted likewise. A percentage is null where the mean size is within the margin. Agreement between methods doesn't show that they're right.", "quantities": [{"quantity": "adsorption energy, in eV", "methods_and_checks": ["Plane-wave PAW DFT, with one adsorbate in a periodic slab's cell. A learned potential proposed the poses, r²SCAN+rVV10 relaxed the best, and the other functionals took its lowest structure, which they relaxed again on metals and left as it was elsewhere, so another form may be lower in them. Each value is for the lowest structure found in which the adsorbate stays whole, counted from the clean slab and the free adsorbate, and is negative for binding. A member that reacted in every start, or in effect in its lowest structure, is missing. Reactions weren't searched for and no barrier was calculated, so a member with no remark on a lower product may be only metastable too. Members can also differ in their cell, as each one's coverage shows, and unlike surfaces in their slab's thickness and in how fully they're ended."], "members": [{"member": "SiH4", "note": "1.1 per nm²; H partly bonded to the surface's Al at 1.89 Å; the search also met a lower product of a reaction, at -2.58 eV in r²SCAN+rVV10; its class is unchecked against measurements", "r²SCAN+rVV10": -0.58, "rev-vdW-DF2": -0.53, "RPBE-D3": -0.54, "HSE06-D3": -0.71, "ωB97M-V": -0.6}, {"member": "PH3", "note": "1.1 per nm²; P bonded to the surface's Al at 2.51 Å; its class is unchecked against measurements", "r²SCAN+rVV10": -1.13, "rev-vdW-DF2": -1.04, "RPBE-D3": -1.06, "HSE06-D3": -1.27, "ωB97M-V": -1.08}], "agreement": {"margin": 0.05, "all methods": {"on_each_member's_sign": {"agree": 2, "disagree": 0}, "on_each_pair's_order": {"agree": 1, "disagree": 0}}, "rev-vdW-DF2 against r²SCAN+rVV10": {"on_each_member's_sign": {"agree": 2, "disagree": 0}, "on_each_pair's_order": {"agree": 1, "disagree": 0}, "mean_difference": 0.07, "mean_absolute_difference_as_percent_of_the_mean_size": 8.2, "mean_absolute_difference_in_changes_between_members_as_percent_of_their_mean_size": 7.3}, "RPBE-D3 against r²SCAN+rVV10": {"on_each_member's_sign": {"agree": 2, "disagree": 0}, "on_each_pair's_order": {"agree": 1, "disagree": 0}, "mean_difference": 0.055, "mean_absolute_difference_as_percent_of_the_mean_size": 6.4, "mean_absolute_difference_in_changes_between_members_as_percent_of_their_mean_size": 5.5}, "HSE06-D3 against r²SCAN+rVV10": {"on_each_member's_sign": {"agree": 2, "disagree": 0}, "on_each_pair's_order": {"agree": 1, "disagree": 0}, "mean_difference": -0.135, "mean_absolute_difference_as_percent_of_the_mean_size": 15.8, "mean_absolute_difference_in_changes_between_members_as_percent_of_their_mean_size": 1.8}, "ωB97M-V against r²SCAN+rVV10": {"on_each_member's_sign": {"agree": 2, "disagree": 0}, "on_each_pair's_order": {"agree": 1, "disagree": 0}, "mean_difference": 0.015, "mean_absolute_difference_as_percent_of_the_mean_size": 4.1, "mean_absolute_difference_in_changes_between_members_as_percent_of_their_mean_size": 12.7}}}]}